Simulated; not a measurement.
{"material": "P6₄22 TaSi₂(0001) on P-3m1 Ge₂As₂Te₅(0001)", "family": "metals on semiconductors and insulators", "design": {"substrate": "Ge2As2Te5", "film": "TaSi2", "fit": 1}, "method": "One abrupt interface between two stoichiometric slabs in vacuum, at 0 K, with the film strained to the substrate. Indices are on the axes of each space group's standard setting. Each crystal was relaxed beforehand in r²SCAN+rVV10 in VASP. The learned potential PET-MAD ranked its faces and endings, and with D3 chose the arrangement, and but for magnetic metals and some other magnets set the film's thinning and inner displacements and each slab's far face, which DFT holds as they are. r²SCAN+rVV10 in our DFT code (PAW, 480 eV, dipole correction) relaxed up to 6 Å on each side of the interface, and the same atoms of each slab alone, for up to three pairs of endings. The values are those of the pair with the highest work of separation less the cost of its two cuts, which is the potential's less what the bare slabs gain in DFT. Band edges are those of the unstrained bulk crystals in HSE06, plus any spin–orbit shift from r²SCAN in VASP, lined up by the atoms' potentials in each slab's middle, and followed to the interface along any field there.", "check_against_measurements": {"summary": "The barriers were compared with published measurements on 249 pairs, whatever face was measured and with a pair's two barriers related by its measured gap, and were 0.45 eV off for electrons and 0.53 for holes (root mean square), with the largest misses on wide gaps. Their differences between two substrates under one metal beat predicting none, though for electrons only narrowly without the gaps of over 5 eV, but those between two metals on one substrate didn't: they were 0.44 eV off against 0.38, though 70% of those measured at 0.2 eV or more had the right sign. The works were compared with those of 62 pairs, mostly from liquid drops on ceramics or glass and then raised by 28% (the median by which the solid metals' calculated surface energies exceed their liquids' measured surface tensions), and were 0.76 J/m² too high on average, most of all on nitrides, SiC and diamond, and their differences were worse than predicting none (1.04 against 0.54 J/m²). The dipole is unchecked. Where two metals' barriers were calculated to differ by 0.65 eV or more, the measured difference was typically a third of that, so a ranking of metals is the calculation's, and may not hold in real contacts. The 25 electron barriers that were calculated at 0.6 eV or less, with 1.5 eV or more for holes, were 0.5 eV too low on average. About a fifth of the library was added after this comparison: most of its magnets, ordered alloys and semimetals, every crystal of over 24 atoms, and those with Pr, Nd or a noble gas. Eleven electron barriers with those metals, seven of them Cr's, were then 0.77 eV off, or 0.43 without Cr on BN, which was 2.2 eV too low. Three more were stopped unfinished.", "properties": {"electron barrier": {"bar": "missed, with an error in a change of substrate of 0.63 eV, against a bar of 0.40 and 1.31 for predicting no change", "least_change_taken_as_resolved": "0.65 eV"}, "hole barrier": {"bar": "missed, with an error in a change of substrate of 0.80 eV, against a bar of 0.40 and 1.71 for predicting no change", "least_change_taken_as_resolved": "0.8 eV"}}, "failed": {"a barrier's change between two metals on one substrate": "an error of 0.44 eV, against a bar of 0.40 and 0.38 for predicting no change", "work of separation": "an error in a change of 1.04 J/m², against a bar of 0.45 and 0.54 for predicting no change"}}, "known_limit": "Against measurements of liquid metals on crystals with a gap, this method's works of separation did worse than predicting no change. They are those of ideal, clean faces, and can be many times the measured ones, above all on diamond, SiC and nitrides.", "warnings": ["Spin–orbit coupling may close or invert Ge₂As₂Te₅'s gap, which these edges don't allow for, so they may be out by a few tenths of an eV.", "Nothing tests how far the two crystals would react in time, or whether this interface could be grown. Other faces, endings or oxygen contents can give very different values."], "caution": "Some of these results are doubtful; see the notes after them.", "substrate": {"formula": "Ge2As2Te5", "space_group": "P-3m1", "lattice_lengths_A": [4.111, 4.111, 16.885], "face": "(0001)", "cells_in_the_ending": 1, "outer_planes_before_relaxing": "Te, As at 1.5 Å", "on_the_relaxed_bare_face": "each element's outermost atom lies at a depth of 0.0 Å for Te, 1.5 Å for As and 5.1 Å for Ge", "hse06_gap_eV": 0.45, "r2scan_rvv10_gap_without_spin_orbit_coupling_eV": 0.33, "spin_orbit_coupling_included": true, "bare_ionisation_energy_eV": 4.76, "bare_electron_affinity_eV": 4.31}, "film": {"formula": "TaSi2", "space_group": "P6_422", "lattice_lengths_A": [4.767, 4.767, 6.553], "face": "(0001)", "cells_in_the_ending": 1, "outer_planes_before_relaxing": "TaSi₂, TaSi₂ at 2.2 Å", "on_the_relaxed_bare_face": "each element's outermost atom lies at a depth of 0.0 Å for Si and 0.2 Å for Ta", "note": "The lattice lengths are the unstrained crystal's, and the bare levels the strained film's.", "bare_work_function_eV": 4.31}, "fit": "3 cells of TaSi₂(0001) on 4 of Ge₂As₂Te₅(0001), with [01-10] along [11-20], in 58.5 Å² and 126 atoms; the film is strained by −0.4% and −0.4% in the plane and +0.3% along its normal", "values": {"electron_barrier_eV": 0.09, "hole_barrier_eV": 0.36, "work_of_separation_J_per_m2": 1.13, "shortest_distance_across_A": 2.84, "interface_dipole_eV": -0.09}, "standard_errors": {"electron_barrier_eV": 0.2, "hole_barrier_eV": 0.2, "interface_dipole_eV": 0.2}, "definitions": {"electron_barrier_eV": "The substrate's conduction edge less the Fermi level.", "hole_barrier_eV": "The Fermi level less the substrate's valence edge.", "work_of_separation_J_per_m2": "The energy to part the interface into two relaxed slabs, with the film still strained.", "shortest_distance_across_A": "The shortest distance between an atom of the substrate and one of the film.", "interface_dipole_eV": "How far joining raises the film's levels against the substrate's, from where a common vacuum level puts them.", "standard_errors": "Rough allowances for tied endings, a field in a slab, charge in r²SCAN's bands or a semimetal's gap on the k-mesh. They aren't statistical, and leave out the method's own error."}, "search": ["the learned potential PET-MAD, with D3's dispersion, relaxed 32 placings, and has a work of separation of 1.33 J/m² for this one", "Ge₂As₂Te₅ ends, before relaxing and in one cell of its face, in Te, As at 1.5 Å", "TaSi₂ ends, before relaxing and in one cell of its face, in TaSi₂, TaSi₂ at 2.2 Å", "TaSi₂ is chiral, and the search may have laid it in either hand"], "other_endings": [], "bonding": "shortest distance across 2.84 Å (Ta–Te, the film's atom first); contacts within 1.17 times their covalent radii and 0.7 Å of both atoms' shortest: Ta–Te 5.1 per nm² at 2.84 Å, Si–Te 1.7 per nm² at 2.89 Å", "structure": {"cell_A": [[8.222, 0.0, 0.0], [-4.111, 7.12, 0.0], [0.0, 0.0, 57.6]], "symbols": "Te As Te Ge Te Ge Te As Te Te As Te Ge Te Ge Te As Te Te As Te Ge Te Ge Te As Te Te As Te Ge Te Ge Te As Te Te As Te Ge Te Ge Te As Te Te As Te Ge Te Ge Te As Te Te As Te Ge Te Ge Te As Te Te As Te Ge Te Ge Te As Te Ta Si Si Ta Si Si Ta Si Si Ta Si Si Ta Si Si Ta Si Si Ta Si Si Ta Si Si Ta Si Si Ta Si Si Ta Si Si Ta Si Si Ta Si Si Ta Si Si Ta Si Si Ta Si Si Ta Si Si Ta Si Si", "substrate_atoms": 72, "positions_from_the_learned_potential_A": [[2.06, 1.19, 6.64], [0.0, 0.0, 8.2], [0.0, 2.37, 10.03], [2.06, 1.19, 11.73], [0.0, 0.0, 13.5], [-0.0, 2.37, 15.27], [2.06, 1.19, 16.97], [0.0, 0.0, 18.84], [-0.0, 2.37, 20.37], [2.06, 1.19, 23.51], [0.0, 0.0, 25.04], [-0.0, 2.37, 26.91], [2.06, 1.19, 28.61], [0.0, 0.0, 30.38], [-0.0, 2.37, 32.16], [2.0, 1.2, 33.9], [0.16, 0.11, 35.59], [0.13, 2.14, 37.43], [0.0, 4.75, 6.64], [-2.05, 3.56, 8.2], [-2.05, 5.94, 10.03], [-0.0, 4.75, 11.73], [-2.06, 3.56, 13.5], [-2.06, 5.93, 15.27], [-0.0, 4.75, 16.97], [-2.06, 3.56, 18.84], [-2.06, 5.93, 20.37], [-0.0, 4.75, 23.51], [-2.06, 3.56, 25.04], [-2.06, 5.93, 26.91], [-0.0, 4.75, 28.61], [-2.06, 3.56, 30.38], [-2.06, 5.93, 32.16], [0.02, 4.79, 33.9], [5.98, 3.66, 35.59], [-2.05, 5.92, 37.14], [6.17, 1.19, 6.64], [4.11, 0.0, 8.2], [4.12, 2.37, 10.03], [6.17, 1.19, 11.73], [-0.0, 7.12, 13.5], [4.11, 2.37, 15.27], [6.17, 1.19, 16.97], [-0.0, 7.12, 18.84], [4.11, 2.37, 20.37], [6.17, 1.19, 23.51], [-0.0, 7.12, 25.04], [4.11, 2.37, 26.91], [6.17, 1.19, 28.61], [-0.0, 7.12, 30.38], [4.11, 2.37, 32.16], [6.17, 1.18, 33.85], [-0.01, 6.94, 35.59], [4.21, 2.62, 37.47], [4.11, 4.75, 6.64], [2.06, 3.56, 8.2], [2.06, 5.94, 10.03], [4.11, 4.75, 11.73], [2.06, 3.56, 13.5], [2.06, 5.93, 15.27], [4.11, 4.75, 16.97], [2.06, 3.56, 18.84], [2.06, 5.93, 20.37], [4.11, 4.75, 23.51], [2.06, 3.56, 25.04], [2.06, 5.93, 26.91], [4.11, 4.75, 28.61], [2.06, 3.56, 30.38], [2.06, 5.93, 32.16], [4.13, 4.7, 33.88], [2.04, 3.59, 36.13], [1.79, 6.0, 37.48], [2.74, 0.0, 50.85], [0.04, 4.77, 50.96], [1.32, 2.36, 50.96], [2.74, 2.37, 48.76], [-2.78, 7.06, 48.75], [4.14, 0.06, 48.75], [0.68, 1.19, 46.58], [-2.12, 5.94, 46.58], [3.48, 1.18, 46.58], [2.73, 0.0, 44.4], [0.03, 4.7, 44.41], [1.32, 2.43, 44.4], [2.73, 2.36, 42.26], [-2.78, 7.08, 42.22], [4.14, 0.05, 42.23], [0.67, 1.23, 40.07], [-2.09, 5.98, 40.03], [3.41, 1.09, 40.04], [6.85, 2.38, 50.85], [0.04, 0.02, 50.96], [5.43, 4.74, 50.96], [-1.38, 4.75, 48.76], [5.44, 2.32, 48.75], [0.03, 2.43, 48.75], [4.79, 3.56, 46.58], [6.1, 1.19, 46.58], [-0.63, 3.56, 46.58], [6.84, 2.38, 44.39], [-4.08, 7.07, 44.4], [5.43, 4.8, 44.41], [-1.38, 4.76, 42.26], [5.44, 2.32, 42.22], [0.01, 2.45, 42.2], [4.75, 3.54, 40.08], [6.16, 1.25, 40.05], [-0.72, 3.59, 40.01], [2.74, 4.75, 50.85], [4.15, 2.39, 50.96], [1.32, 7.11, 50.96], [6.85, 0.0, 48.76], [1.33, 4.69, 48.75], [4.14, 4.8, 48.75], [0.68, 5.93, 46.58], [1.99, 3.57, 46.58], [3.48, 5.93, 46.58], [2.73, 4.75, 44.39], [4.14, 2.32, 44.41], [5.44, 0.05, 44.4], [6.85, 0.0, 42.24], [1.32, 4.7, 42.23], [4.14, 4.8, 42.23], [0.71, 5.93, 40.08], [2.02, 3.61, 40.09], [3.49, 5.89, 40.03]], "relaxed_positions_A": [[2.06, 1.19, 6.64], [0.0, 0.0, 8.2], [0.0, 2.37, 10.03], [2.06, 1.19, 11.73], [0.0, 0.0, 13.5], [0.0, 2.37, 15.27], [2.06, 1.19, 16.97], [0.0, 0.0, 18.84], [0.0, 2.37, 20.37], [2.06, 1.19, 23.51], [0.0, 0.0, 25.04], [0.0, 2.37, 26.91], [2.06, 1.19, 28.61], [0.0, 0.0, 30.38], [0.0, 2.37, 32.16], [2.04, 1.2, 33.87], [0.2, 0.16, 35.57], [0.12, 2.12, 37.52], [0.0, 4.75, 6.64], [-2.05, 3.56, 8.2], [-2.05, 5.94, 10.03], [0.0, 4.75, 11.73], [-2.06, 3.56, 13.5], [-2.06, 5.93, 15.27], [0.0, 4.75, 16.97], [-2.06, 3.56, 18.84], [-2.06, 5.93, 20.37], [0.0, 4.75, 23.51], [-2.06, 3.56, 25.04], [-2.06, 5.93, 26.91], [0.0, 4.75, 28.61], [-2.06, 3.56, 30.38], [-2.06, 5.93, 32.16], [0.06, 4.77, 33.88], [5.91, 3.67, 35.59], [-2.07, 5.91, 37.11], [6.17, 1.19, 6.64], [4.11, 0.0, 8.2], [4.12, 2.37, 10.03], [6.17, 1.19, 11.73], [0.0, 7.12, 13.5], [4.11, 2.37, 15.27], [6.17, 1.19, 16.97], [0.0, 7.12, 18.84], [4.11, 2.37, 20.37], [6.17, 1.19, 23.51], [0.0, 7.12, 25.04], [4.11, 2.37, 26.91], [6.17, 1.19, 28.61], [0.0, 7.12, 30.38], [4.11, 2.37, 32.16], [6.18, 1.17, 33.85], [0.03, 6.87, 35.6], [4.21, 2.54, 37.56], [4.11, 4.75, 6.64], [2.06, 3.56, 8.2], [2.06, 5.94, 10.03], [4.11, 4.75, 11.73], [2.06, 3.56, 13.5], [2.06, 5.93, 15.27], [4.11, 4.75, 16.97], [2.06, 3.56, 18.84], [2.06, 5.93, 20.37], [4.11, 4.75, 23.51], [2.06, 3.56, 25.04], [2.06, 5.93, 26.91], [4.11, 4.75, 28.61], [2.06, 3.56, 30.38], [2.06, 5.93, 32.16], [4.14, 4.7, 33.85], [2.06, 3.58, 36.31], [1.87, 6.01, 37.58], [2.74, -0.01, 50.96], [0.04, 4.76, 51.06], [1.32, 2.35, 51.07], [2.74, 2.36, 48.86], [-2.78, 7.05, 48.85], [4.14, 0.05, 48.86], [0.68, 1.18, 46.69], [-2.12, 5.93, 46.69], [3.48, 1.17, 46.69], [2.74, -0.01, 44.49], [0.04, 4.69, 44.49], [1.31, 2.41, 44.47], [2.74, 2.35, 42.32], [-2.78, 7.04, 42.27], [4.14, 0.06, 42.28], [0.68, 1.21, 40.15], [-2.04, 5.97, 40.0], [3.38, 1.05, 40.05], [6.85, 2.37, 50.96], [0.04, 0.01, 51.06], [5.43, 4.73, 51.07], [-1.38, 4.74, 48.86], [5.44, 2.31, 48.85], [0.03, 2.42, 48.86], [4.79, 3.55, 46.69], [6.1, 1.18, 46.69], [-0.63, 3.55, 46.69], [6.85, 2.36, 44.48], [-4.08, 7.07, 44.46], [5.43, 4.79, 44.48], [-1.37, 4.75, 42.33], [5.44, 2.3, 42.27], [0.02, 2.44, 42.26], [4.78, 3.54, 40.15], [6.2, 1.3, 40.04], [-0.71, 3.6, 40.04], [2.74, 4.74, 50.96], [4.15, 2.38, 51.06], [1.32, 7.1, 51.07], [6.85, -0.01, 48.86], [1.33, 4.68, 48.85], [4.14, 4.79, 48.86], [0.68, 5.92, 46.69], [1.99, 3.56, 46.69], [3.48, 5.92, 46.69], [2.74, 4.74, 44.48], [4.16, 2.31, 44.48], [5.44, 0.03, 44.46], [6.84, -0.02, 42.25], [1.33, 4.66, 42.3], [4.16, 4.8, 42.29], [0.71, 5.92, 40.17], [2.04, 3.61, 40.16], [3.57, 5.85, 40.03]], "largest_force_eV_per_A": 0.056}, "notes_on_the_results": {"warnings": ["The Fermi level has reached r²SCAN's own conduction band, whose carriers hold it back, so the barriers are less sure. The edges are read just behind the relaxed atoms."]}, "run_times": ["structure search with the learned potential PET-MAD and D3 (126 atoms): 203 s on 16 vCPUs (AMD EPYC).", "r²SCAN+rVV10 potentials and edges of a bulk crystal in our DFT code (9 atoms): 10 s on 16 vCPUs (Intel Xeon).", "HSE06 band edges of a bulk crystal in our DFT code (9 atoms): 16 s on 16 vCPUs (Intel Xeon).", "r²SCAN+rVV10 relaxation of a slab in our DFT code, 3 runs (54 to 126 atoms): 45 to 237 s each on 16 vCPUs (AMD EPYC).", "r²SCAN+rVV10 single point of a slab in our DFT code (126 atoms): 366 s on 60 vCPUs (AMD EPYC).", "r²SCAN+rVV10 single point of a slab in our DFT code, 2 runs (54 to 72 atoms): 83 to 172 s each on 16 vCPUs (AMD EPYC, Intel Xeon)."]}